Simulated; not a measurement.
{"property": "local vibrational modes of a defect", "host": "zinc-blende GaAs", "formula": "GaAs", "defect": "Sn on a site of Ga paired with an interstitial H", "symbol": "Sn_Ga–H_i", "charge": "0", "space_group_of_the_host": "F-43m", "series": ["Local modes of an interstitial H paired with another defect, in zinc-blende GaAs", "Local modes of Sn_Ga–H_i in zinc-blende GaAs, by charge", "Local modes of Sn_Ga–H_i(0) across hosts"], "method": "Every value is calculated by DFT, and not measured, in the plane-wave PAW program VASP 6.6.1, and is in the meta-GGA r²SCAN unless it's under another method's name. The cell has 64 sites, on the lattice of r²SCAN in our DFT code, with a shifted 2×2×2 k-mesh, a cutoff of 500 eV and the PAW files As_GW, Ga_d_GW, H_GW and Sn_d. Each run began with a rough one in PBEsol. The form and spin that it starts from were the lowest at this charge in HSE06, in a search of many sites, shapes and spins in our DFT code, on an earlier build, in which this charge is stable for some Fermi levels. That leaves out states whose carrier spreads into the host's bands. Such a search misses a lower form in about 4% of cases. r²SCAN relaxed that start, and moved the light atom (H#1) by ±0.02 Å along three axes. The other force constants began as the perfect supercell's in r²SCAN, with guessed springs for new bonds. Those that a local mode needs were then calculated, by further moves along it, until at least 95% of it lay along calculated moves. That analysis is by our own code. To compare methods, r²SCAN, the screened hybrid HSE06 and the GGAs PBEsol and RPBE were each set to relax the defect in a cell of 64 sites with one k-point, and to move it there along the highest of those modes, up to three (only the highest of a degenerate set), allowing for a small change in their shape. All keep that one lattice. Each method's own would change its values. A stretch's anharmonic levels solve Schrödinger's equation on r²SCAN's curve along that mode alone. That leaves out its coupling to bends, rotation and the neighbours' own motion, which matters most for H between two atoms or in a strong hydrogen bond. There is no dispersion term, spin–orbit coupling, temperature or zero-point expansion of the lattice.", "lab_check": "For modes of H, r²SCAN passed a check against 43 measured lines, mostly stretches, in Si, Ge, III–V and II–VI compounds and oxides. Taking the anharmonic fundamental where one is given, it was 3.3% off on average and 12% at worst, and its changes between defects in one host were 15% off, with the right sign in all 61 that were over 3%. Ten of those stretches have only a harmonic value, which was 5% too high on average. With the same anharmonic shifts, HSE06 was about 4% off (mostly too high), PBEsol 6% (mostly too low) and RPBE 3%. Over both H and heavier atoms, 45 isotope shifts were 4.6% off. Most of the measured lines were read in abstracts, reviews and tables, and no mode in a gap of the host's bands was among them.", "known_error": "No larger cell was tried in this host. In silicon, a cell of this size with this k-mesh mostly gave wavenumbers up to 3% lower than one of 216 sites, and another structure for H beside Pt or Ag. Harder PAW files at 950 eV changed 115 defects' modes by 0.5% on average and 7% at most. Moving every atom changed three defects' by at most 0.2%. A mode near a band's edge can count as local in one cell and not in another, and one can be missed if it's weakly localised, above all in a gap, or if it lies mostly on a displaced neighbour. Under 1,000 cm⁻¹ HSE06's values, which come from its forces, are now and then rough. ", "definitions": "A local mode here lies outside the perfect crystal's phonon bands (over 1% above their top, or in a gap and 2.5% clear of them), and has at least 30% of its kinetic energy on the light atoms and their neighbours. The defect's other atoms may have modes of their own, which are given apart, and only where they were calculated and lie over 2% above the bands. The point group is that of the atoms within about 3 Å of the defect, to 0.05 Å. Modes that it makes degenerate are given as one, at their mean, since the cell's shape and its k-points can split them, and can lower the point group too. Wavenumbers are harmonic unless they're called anharmonic, and are for each element's commonest isotope. Whether a mode shows in infrared absorption or Raman scattering isn't calculated. A light atom's force constants and own wavenumbers are with every other atom held, along its three principal axes, and aren't lines of a spectrum. Its quartiles are those of the wavenumbers among which its kinetic energy along that axis is shared once all atoms move. Inside the host's bands these are rough, since they rest mostly on the perfect crystal's force constants, and are no sharp lines. A small v is a vacancy.", "structure_in_r²SCAN": {"shape": "One H lies between the sites, with 1 Sn at 1.83 Å, 3 Ga at 2.52 Å and 6 As at 2.91 to 2.97 Å. One Sn lies 0.50 Å from a 4-fold site of Ga, with 1 H at 1.83 Å and 4 As at 2.59 to 2.83 Å. Those two atoms are 1.83 Å apart.", "point_group": "C3v", "atoms_Å": {"H#1": "0.000 0.000 0.000", "Sn#2": "-1.057 1.056 -1.056"}, "largest_force_left_eV/Å": 0.009}, "electrons_in_r²SCAN": {"net_spin_μB": 0, "least_gap_within_one_spin_at_the_k_point_eV": 1.58, "energies_of_other_net_spins_above_it_unrelaxed_with_64_sites_and_one_k_point_eV": {"2 μB": 1.64}}, "top_of_the_host's_phonon_bands_in_r²SCAN": "285 cm⁻¹, from the force constants of a perfect cell of 216 sites. Those lack the long-range field of the longest longitudinal optical waves, which may lie higher, or in a gap. Without that field a gap among the optical bands can also close, and a mode in it then isn't listed.", "local_modes": [{"r²SCAN_wavenumber_cm⁻¹": 1452, "degeneracy": 1, "lies": "409% above the host's phonon bands", "motion": "It mainly stretches Sn#2–H#1.", "shares_of_its_kinetic_energy": {"H#1": 0.99}, "moves_for_a_longest_of_1": {"H#1": "0.58 -0.58 0.58"}, "changes_of_bonds_with_those_moves": {"H#1–Sn#2": 1.01}, "direction_of_H#1's_move": "0° from a ⟨111⟩ direction", "isotopes_in_r²SCAN": [{"change": "D in place of H at H#1", "wavenumber_cm⁻¹": 1030, "shift_cm⁻¹": -422.1, "ratio_of_H's_to_D's": 1.41}], "anharmonic_in_r²SCAN": {"fundamental_cm⁻¹": 1403, "change_from_the_harmonic_%": -3.4, "first_overtone_cm⁻¹": 2757, "fundamental_with_D_cm⁻¹": 1005, "ratio_of_H's_to_D's": 1.395, "change_in_Sn#2–H#1_in_Å_and_energy_in_eV": ["-0.388 1.077", "-0.194 0.195", "0.000 0.000", "0.194 0.114", "0.388 0.360", "0.582 0.661"], "notes": ["Of the terms that are left out, the neighbours' giving way to its mean pull would by itself lower it by roughly 2%."]}, "by_method_with_64_sites_and_one_k_point_cm⁻¹": {"r²SCAN": 1470, "HSE06": 1445, "PBEsol": 1355, "RPBE": 1390}, "methods'_range_as_%_of_their_mean": 8.1}, {"r²SCAN_wavenumber_cm⁻¹": 730, "degeneracy": 2, "split_in_this_cell_into_cm⁻¹": [730, 729], "lies": "156% above the host's phonon bands", "motion": "H#1 moves across its bond to Sn#2: a bend, or wag.", "shares_of_its_kinetic_energy": {"H#1": 0.99}, "isotopes_in_r²SCAN": [{"change": "D in place of H at H#1", "wavenumber_cm⁻¹": 519, "shift_cm⁻¹": -210.3, "ratio_of_H's_to_D's": 1.405}], "by_method_with_64_sites_and_one_k_point_cm⁻¹": {"r²SCAN": 748, "HSE06": 761, "PBEsol": 692, "RPBE": 709}, "methods'_range_as_%_of_their_mean": 9.6}], "light_atoms_in_r²SCAN": [{"atom": "H#1", "neighbours_Å": {"Sn#2": 1.829}, "principal_axes": [{"axis": "-0.58 0.58 -0.58", "force_constant_eV/Å²": 7.77, "own_wavenumber_cm⁻¹": 1448, "quartiles_cm⁻¹": [1450, 1450, 1450]}, {"axis": "0.81 0.45 -0.37", "force_constant_eV/Å²": 1.95, "own_wavenumber_cm⁻¹": 726, "quartiles_cm⁻¹": [730, 730, 730]}, {"axis": "-0.05 0.68 0.73", "force_constant_eV/Å²": 1.95, "own_wavenumber_cm⁻¹": 725, "quartiles_cm⁻¹": [730, 730, 730]}], "harmonic_zero_point_energy_saved_by_D_meV": 52}], "bonds_by_method_with_64_sites_and_one_k_point_Å": {"H#1–Sn#2": {"r²SCAN": 1.815, "HSE06": 1.823, "PBEsol": 1.843, "RPBE": 1.837}}, "host_crystal": {"primitive_cell_Å": ["2.8340 -2.8341 0.0000", "-2.8340 0.0000 -2.8340", "2.8340 2.8341 0.0000"], "supercell_matrices": {"64 sites": [[2, 4, 2], [2, 0, 2], [2, 0, -2]]}}, "run_times": ["r²SCAN relaxation, force constants and local modes, in VASP, in the small cell, on a 2×2×2 k-mesh (65 atoms): 3,953 s on 32 vCPUs (AMD EPYC).", "r²SCAN relaxation and displacements, in VASP, in the small cell (65 atoms): 705 s on 16 vCPUs (Intel Xeon).", "HSE06 relaxation and displacements, in VASP, in the small cell (65 atoms): 1,408 s on 32 vCPUs (Intel Xeon).", "PBEsol relaxation and displacements, in VASP, in the small cell (65 atoms): 343 s on 16 vCPUs (AMD EPYC).", "RPBE relaxation and displacements, in VASP, in the small cell (65 atoms): 467 s on 16 vCPUs (AMD EPYC).", "r²SCAN single point at another spin, in VASP, in the small cell (65 atoms): 118 s on 32 vCPUs (AMD EPYC)."]}